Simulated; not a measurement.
{"material": "I4/mmm ZrH₂(101) on I4/mmm Sr₃Ti₂O₇(001)", "family": "metals on semiconductors and insulators", "design": {"substrate": "Sr3Ti2O7", "film": "ZrH2", "fit": 1}, "method": "One abrupt interface between two stoichiometric slabs in vacuum, at 0 K, with the film strained to the substrate. Each crystal was relaxed beforehand in r²SCAN+rVV10 in VASP. The learned potential PET-MAD ranked its faces and endings, and with D3 chose the arrangement, and but for a ferromagnet set the film's thinning and inner displacements and each slab's far face, which DFT holds as they are. r²SCAN+rVV10 in our DFT code (PAW, 480 eV, dipole correction) relaxed up to 6 Å on each side of the interface, and the same atoms of each slab alone, for up to three pairs of endings. The values are those of the pair with the highest work of separation less what its two cuts cost in the potential. Band edges are those of the unstrained bulk crystals in HSE06, plus any spin–orbit shift from r²SCAN in VASP, lined up by the atoms' potentials in each slab's middle, and followed to the interface along any field there.", "check_against_measurements": {"summary": "The barriers were compared with published measurements on 249 pairs, whatever face was measured and with a pair's two barriers related by its measured gap, and were 0.45 eV off for electrons and 0.53 for holes (root mean square), with the largest misses on wide gaps. Their differences between two substrates under one metal beat predicting none, though for electrons only narrowly without the gaps of over 5 eV, but those between two metals on one substrate didn't: they were 0.44 eV off against 0.38, though 70% of those measured at 0.2 eV or more had the right sign. The works were compared with those of 62 pairs, mostly from liquid drops on ceramics or glass and then raised by 28% (the median by which the solid metals' calculated surface energies exceed their liquids' measured surface tensions), and were 0.76 J/m² too high on average, most of all on nitrides, SiC and diamond, and their differences were worse than predicting none (1.04 against 0.54 J/m²). The dipole is unchecked. Where two metals' barriers were calculated to differ by 0.65 eV or more, the measured difference was typically a third of that, so a ranking of metals is the calculation's, and may not hold in real contacts. The 25 electron barriers that were calculated at 0.6 eV or less, with 1.5 eV or more for holes, were 0.5 eV too low on average. About a fifth of the library was added after this comparison: most of its magnets, ordered alloys and semimetals, every crystal of over 24 atoms, and those with Pr, Nd or a noble gas. Eleven electron barriers with those metals, seven of them Cr's, were then 0.77 eV off, or 0.43 without Cr on BN, which was 2.2 eV too low. Three more were stopped unfinished.", "properties": {"electron barrier": {"bar": "missed, with an error in a change of substrate of 0.63 eV, against a bar of 0.40 and 1.31 for predicting no change", "least_change_taken_as_resolved": "0.65 eV"}, "hole barrier": {"bar": "missed, with an error in a change of substrate of 0.80 eV, against a bar of 0.40 and 1.71 for predicting no change", "least_change_taken_as_resolved": "0.8 eV"}}, "failed": {"a barrier's change between two metals on one substrate": "an error of 0.44 eV, against a bar of 0.40 and 0.38 for predicting no change", "work of separation": "an error in a change of 1.04 J/m², against a bar of 0.45 and 0.54 for predicting no change"}}, "known_limit": "Against measurements of liquid metals on crystals with a gap, this method's works of separation did worse than predicting no change. They are those of ideal, clean faces, and can be many times the measured ones, above all on diamond, SiC and nitrides. Our DFT code often warns that a k-mesh, which is shifted off Γ, lacks the crystal's symmetry. For 107 bulk crystals with that warning, the HSE06 gaps were within 0.1 eV of VASP's. Its effect on the slabs is untested.", "warnings": ["Nothing tests whether the two crystals would react, or whether this interface could be grown. Other faces, endings or oxygen contents can give very different values."], "caution": "Some of these results are doubtful; see the notes after them.", "substrate": {"formula": "Sr3Ti2O7", "space_group": "I4/mmm", "lattice_lengths_A": [3.896, 3.896, 20.329], "face": "(001)", "cells_in_the_ending": 1, "outer_planes_before_relaxing": "SrO, TiO₂ at 2.0 Å", "hse06_gap_eV": 3.45, "spin_orbit_coupling_included": true, "bare_ionisation_energy_eV": 4.76, "bare_electron_affinity_eV": 1.31}, "film": {"formula": "ZrH2", "space_group": "I4/mmm", "lattice_lengths_A": [3.508, 3.508, 4.443], "face": "(101)", "cells_in_the_ending": 1, "outer_planes_before_relaxing": "H, Zr at 0.7 Å, H at 1.4 Å, H at 2.8 Å", "bare_work_function_eV": 3.76}, "fit": "6 cells of ZrH₂(101) on 4 of Sr₃Ti₂O₇(001), with [10-1] along [1-10], in 60.7 Å² and 168 atoms; the film is strained by +4.7% and −2.7% in the plane and −0.9% along its normal", "values": {"electron_barrier_eV": -0.01, "hole_barrier_eV": 3.47, "work_of_separation_J_per_m2": 0.98, "shortest_distance_across_A": 2.05, "interface_dipole_eV": 2.46}, "standard_errors": {"electron_barrier_eV": 0.2, "hole_barrier_eV": 0.2}, "definitions": {"electron_barrier_eV": "The substrate's conduction edge less the Fermi level.", "hole_barrier_eV": "The Fermi level less the substrate's valence edge.", "work_of_separation_J_per_m2": "The energy to part the interface into two relaxed slabs, with the film still strained.", "shortest_distance_across_A": "The shortest distance between an atom of the substrate and one of the film.", "interface_dipole_eV": "How far joining raises the film's levels against the substrate's, from where a common vacuum level puts them.", "standard_errors": "Rough allowances for tied endings, a field in a slab or charge in r²SCAN's bands. They aren't statistical, and leave out the method's own error."}, "search": ["the learned potential PET-MAD, with D3's dispersion, relaxed 32 placings, and has a work of separation of 1.05 J/m² for this one", "Sr₃Ti₂O₇ ends, before relaxing and in one cell of its face, in SrO, TiO₂ at 2.0 Å", "ZrH₂ ends, before relaxing and in one cell of its face, in H, Zr at 0.7 Å, H at 1.4 Å, H at 2.8 Å"], "other_endings": [], "bonding": "shortest distance across 2.05 Å (Zr–O, the film's atom first); contacts within 1.17 times their covalent radii and 0.7 Å of both atoms' shortest: Zr–O 4.9 per nm² at 2.05–2.18 Å, H–Sr 6.6 per nm² at 2.38–2.51 Å", "structure": {"cell_A": [[3.896, 3.896, 0.0], [-7.792, 7.792, 0.0], [0.0, 0.0, 43.2]], "symbols": "O Sr Ti O O Sr O O O Ti Sr O O Sr Ti O O Sr O O O Ti Sr O O Sr Ti O O Sr O O O Ti Sr O O Sr Ti O O Sr O O O Ti Sr O O Sr Ti O O Sr O O O Ti Sr O O Sr Ti O O Sr O O O Ti Sr O O Sr Ti O O Sr O O O Ti Sr O O Sr Ti O O Sr O O O Ti Sr O H Zr H H Zr H H Zr H H Zr H H Zr H H Zr H H Zr H H Zr H H Zr H H Zr H H Zr H H Zr H H Zr H H Zr H H Zr H H Zr H H Zr H H Zr H H Zr H H Zr H H Zr H H Zr H H Zr H H Zr H", "substrate_atoms": 96, "positions_from_the_learned_potential_A": [[-0.0, 7.79, 6.72], [-1.94, 5.85, 6.92], [-3.89, 3.9, 8.63], [-0.0, 5.84, 8.67], [-1.95, 7.79, 8.67], [-1.94, 5.85, 10.66], [-0.0, 7.79, 10.64], [-3.9, 5.84, 12.58], [-1.95, 3.9, 12.58], [-3.9, 3.9, 12.61], [-1.95, 5.84, 14.38], [-3.9, 3.9, 14.57], [-1.95, 5.84, 16.85], [-3.9, 3.9, 17.04], [-1.95, 5.84, 18.81], [-1.95, 7.79, 18.84], [-0.0, 5.84, 18.84], [-0.01, 7.8, 20.73], [-1.92, 5.82, 20.78], [-1.94, 3.91, 22.72], [-3.89, 5.85, 22.65], [-1.95, 5.84, 22.65], [-3.98, 3.98, 24.31], [-2.04, 5.89, 24.81], [-3.9, 7.79, 6.72], [-5.84, 5.85, 6.92], [-3.89, 7.79, 8.63], [-3.9, 5.84, 8.67], [-5.85, 7.79, 8.67], [-5.84, 5.85, 10.66], [-3.9, 7.79, 10.64], [-3.9, 9.74, 12.58], [-1.95, 7.79, 12.58], [-3.9, 7.79, 12.61], [-1.95, 9.74, 14.38], [-3.9, 7.79, 14.57], [-1.95, 9.74, 16.85], [-3.9, 7.79, 17.04], [-1.95, 9.74, 18.81], [-5.84, 7.79, 18.84], [-3.9, 5.84, 18.84], [-3.94, 7.83, 20.74], [-5.84, 5.85, 20.78], [-1.95, 7.79, 22.65], [-3.87, 9.76, 22.7], [-1.96, 9.75, 22.67], [-3.83, 7.73, 24.35], [-1.87, 9.64, 24.78], [3.89, 3.89, 6.72], [-5.84, 9.74, 6.92], [-7.79, 7.79, 8.63], [-3.9, 9.74, 8.67], [1.95, 3.89, 8.67], [-5.84, 9.74, 10.66], [3.89, 3.89, 10.64], [0.0, 1.95, 12.58], [-5.84, 7.79, 12.58], [0.0, 0.0, 12.61], [-5.84, 9.74, 14.38], [0.0, 0.0, 14.57], [1.95, 1.95, 16.85], [0.0, 0.0, 17.04], [-5.84, 9.74, 18.81], [1.95, 3.9, 18.84], [-3.9, 9.74, 18.84], [-7.79, 7.79, 20.79], [1.89, 2.01, 20.86], [-5.86, 7.77, 22.72], [-0.02, 1.96, 23.03], [1.95, 1.95, 22.91], [-3.75, 11.54, 24.57], [-5.53, 9.47, 24.75], [-0.0, 3.89, 6.72], [-1.94, 1.95, 6.92], [0.01, 3.9, 8.63], [-0.0, 1.95, 8.67], [-1.95, 3.89, 8.67], [-1.94, 1.95, 10.66], [-0.0, 3.89, 10.64], [0.0, 5.84, 12.58], [1.95, 3.9, 12.58], [0.0, 3.9, 12.61], [1.95, 5.84, 14.38], [0.0, 3.9, 14.57], [1.95, 5.84, 16.85], [0.0, 3.9, 17.04], [1.95, 5.84, 18.81], [-1.95, 3.9, 18.84], [-0.0, 1.95, 18.84], [0.03, 3.86, 20.78], [2.01, 5.78, 20.89], [1.95, 3.92, 23.02], [-0.01, 5.84, 22.74], [1.94, 5.85, 22.78], [-0.14, 4.04, 24.54], [-2.32, 2.32, 24.98], [-1.54, 1.58, 36.48], [-0.2, 2.91, 35.62], [1.19, 4.3, 34.99], [-0.03, 3.09, 33.6], [1.36, 4.47, 32.86], [-1.16, 1.96, 32.2], [1.45, 4.6, 30.84], [-1.1, 2.09, 30.23], [0.3, 3.46, 29.67], [-1.01, 2.14, 28.16], [-0.21, 0.28, 27.79], [1.89, 4.52, 26.76], [-0.89, 4.82, 36.48], [0.44, 6.16, 35.62], [-2.06, 3.65, 34.99], [0.62, 6.33, 33.6], [-1.89, 3.83, 32.86], [-0.51, 5.2, 32.2], [-1.79, 4.0, 30.79], [-0.4, 5.39, 30.13], [0.97, 6.71, 29.33], [-0.28, 5.44, 27.97], [0.45, 3.49, 27.75], [-1.25, 4.08, 26.73], [-4.14, 4.17, 36.48], [-2.8, 5.51, 35.62], [-1.41, 6.9, 34.99], [-2.62, 5.68, 33.6], [-1.24, 7.07, 32.86], [-3.75, 4.56, 32.2], [-1.09, 7.26, 30.76], [-3.61, 4.7, 30.0], [-2.25, 6.06, 29.24], [-3.54, 4.74, 27.8], [1.21, 6.55, 27.04], [-0.75, 7.46, 26.57], [-3.49, 7.42, 36.48], [-2.15, 8.75, 35.62], [-4.66, 6.25, 34.99], [-1.97, 8.93, 33.6], [-4.48, 6.42, 32.86], [-3.11, 7.8, 32.2], [-4.29, 6.54, 30.76], [-2.94, 7.92, 30.04], [-1.59, 9.28, 29.25], [-2.92, 8.02, 27.85], [-2.15, 6.04, 26.97], [-4.13, 6.94, 26.59], [-6.74, 6.77, 36.48], [-5.4, 8.1, 35.62], [-4.01, 9.5, 34.99], [-5.22, 8.28, 33.6], [-3.83, 9.67, 32.86], [-6.35, 7.15, 32.2], [-3.67, 9.75, 30.81], [-6.17, 7.23, 30.18], [-4.83, 8.6, 29.4], [-6.11, 7.31, 28.05], [-1.63, 9.41, 27.01], [-3.61, 10.25, 26.73], [1.7, 2.23, 36.48], [3.04, 3.56, 35.62], [0.54, 1.06, 34.99], [3.22, 3.74, 33.6], [0.71, 1.23, 32.86], [2.09, 2.61, 32.2], [0.82, 1.31, 30.85], [2.21, 2.67, 30.26], [3.58, 4.07, 29.7], [2.3, 2.75, 28.21], [-4.89, 8.78, 27.35], [0.91, 1.63, 26.82]], "relaxed_positions_A": [[-0.0, 7.79, 6.72], [-1.94, 5.85, 6.92], [-3.89, 3.9, 8.63], [-0.0, 5.84, 8.67], [-1.95, 7.79, 8.67], [-1.94, 5.85, 10.66], [-0.0, 7.79, 10.64], [-3.9, 5.84, 12.58], [-1.95, 3.9, 12.58], [-3.9, 3.9, 12.61], [-1.95, 5.84, 14.38], [-3.9, 3.9, 14.57], [-1.95, 5.84, 16.85], [-3.9, 3.9, 17.04], [-1.95, 5.84, 18.81], [-1.95, 7.79, 18.84], [0.0, 5.84, 18.84], [-0.01, 7.81, 20.73], [-1.92, 5.82, 20.78], [-1.94, 3.91, 22.75], [-3.89, 5.86, 22.67], [-1.95, 5.85, 22.62], [-3.96, 3.99, 24.32], [-2.07, 5.88, 24.9], [-3.9, 7.79, 6.72], [-5.84, 5.85, 6.92], [-3.89, 7.79, 8.63], [-3.9, 5.84, 8.67], [-5.85, 7.79, 8.67], [-5.84, 5.85, 10.66], [-3.9, 7.79, 10.64], [-3.9, 9.74, 12.58], [-1.95, 7.79, 12.58], [-3.9, 7.79, 12.61], [-1.95, 9.74, 14.38], [-3.9, 7.79, 14.57], [-1.95, 9.74, 16.85], [-3.9, 7.79, 17.04], [-1.95, 9.74, 18.81], [-5.84, 7.79, 18.84], [-3.9, 5.84, 18.84], [-3.95, 7.85, 20.75], [-5.83, 5.85, 20.78], [-1.95, 7.79, 22.67], [-3.87, 9.77, 22.69], [-1.96, 9.76, 22.66], [-3.84, 7.75, 24.37], [-1.87, 9.61, 24.85], [3.89, 3.89, 6.72], [-5.84, 9.74, 6.92], [-7.79, 7.79, 8.63], [-3.9, 9.74, 8.67], [1.95, 3.89, 8.67], [-5.84, 9.74, 10.66], [3.89, 3.89, 10.64], [0.0, 1.95, 12.58], [-5.84, 7.79, 12.58], [0.0, 0.0, 12.61], [-5.84, 9.74, 14.38], [0.0, 0.0, 14.57], [1.95, 1.95, 16.85], [0.0, 0.0, 17.04], [-5.84, 9.74, 18.81], [1.95, 3.9, 18.84], [-3.9, 9.74, 18.84], [-7.79, 7.79, 20.79], [1.89, 2.0, 20.85], [-5.86, 7.77, 22.74], [-0.03, 1.96, 23.03], [1.95, 1.96, 22.91], [-3.78, 11.56, 24.58], [-5.53, 9.53, 24.74], [-0.0, 3.89, 6.72], [-1.94, 1.95, 6.92], [0.01, 3.9, 8.63], [-0.0, 1.95, 8.67], [-1.95, 3.89, 8.67], [-1.94, 1.95, 10.66], [-0.0, 3.89, 10.64], [0.0, 5.84, 12.58], [1.95, 3.9, 12.58], [0.0, 3.9, 12.61], [1.95, 5.84, 14.38], [0.0, 3.9, 14.57], [1.95, 5.84, 16.85], [0.0, 3.9, 17.04], [1.95, 5.84, 18.81], [-1.95, 3.9, 18.84], [0.0, 1.95, 18.84], [0.04, 3.86, 20.78], [2.0, 5.8, 20.89], [1.93, 3.94, 23.0], [-0.02, 5.85, 22.76], [1.94, 5.85, 22.75], [-0.12, 4.02, 24.54], [-2.35, 2.34, 25.08], [-1.63, 1.45, 36.51], [-0.3, 2.79, 35.65], [1.1, 4.18, 35.02], [-0.12, 2.96, 33.63], [1.27, 4.35, 32.89], [-1.25, 1.83, 32.23], [1.4, 4.5, 30.88], [-1.15, 1.99, 30.22], [0.24, 3.41, 29.69], [-0.94, 2.2, 28.15], [-0.08, 0.36, 27.8], [2.04, 4.49, 26.71], [-0.98, 4.7, 36.51], [0.35, 6.03, 35.65], [-2.15, 3.53, 35.02], [0.53, 6.21, 33.63], [-1.98, 3.7, 32.89], [-0.6, 5.08, 32.23], [-1.81, 3.91, 30.83], [-0.43, 5.34, 30.17], [0.94, 6.68, 29.39], [-0.29, 5.46, 28.04], [0.54, 3.59, 27.77], [-1.18, 4.09, 26.72], [-4.23, 4.05, 36.51], [-2.89, 5.38, 35.65], [-1.5, 6.77, 35.02], [-2.71, 5.56, 33.63], [-1.33, 6.95, 32.89], [-3.85, 4.43, 32.23], [-1.13, 7.19, 30.8], [-3.63, 4.65, 30.06], [-2.27, 6.02, 29.31], [-3.55, 4.7, 27.9], [1.21, 6.6, 27.07], [-0.74, 7.47, 26.56], [-3.58, 7.29, 36.51], [-2.24, 8.63, 35.65], [-4.75, 6.12, 35.02], [-2.07, 8.81, 33.63], [-4.57, 6.3, 32.89], [-3.2, 7.68, 32.23], [-4.33, 6.48, 30.8], [-2.95, 7.87, 30.09], [-1.6, 9.24, 29.32], [-2.91, 7.99, 27.96], [-2.16, 6.01, 26.97], [-4.13, 6.96, 26.6], [-6.83, 6.65, 36.51], [-5.49, 7.98, 35.65], [-4.1, 9.37, 35.02], [-5.31, 8.16, 33.63], [-3.92, 9.54, 32.89], [-6.44, 7.03, 32.23], [-3.73, 9.69, 30.84], [-6.2, 7.17, 30.2], [-4.83, 8.55, 29.45], [-6.05, 7.29, 28.1], [-1.65, 9.41, 27.0], [-3.59, 10.29, 26.73], [1.61, 2.1, 36.51], [2.95, 3.43, 35.65], [0.45, 0.93, 35.02], [3.13, 3.61, 33.63], [0.62, 1.1, 32.89], [2.0, 2.48, 32.23], [0.76, 1.23, 30.89], [2.15, 2.59, 30.24], [3.56, 3.98, 29.72], [2.39, 2.82, 28.21], [-4.82, 8.79, 27.41], [0.99, 1.75, 26.81]], "largest_force_eV_per_A": 0.036}, "notes_on_the_results": {"warnings": ["The Fermi level has reached r²SCAN's own conduction band, whose carriers hold it back, so the barriers are less sure. The edges are read just behind the relaxed atoms.", "A negative barrier's size isn't reliable, since the edges were corrected after the charge had settled, and the k-mesh misses the band's extremum. It means that there is little or no barrier, and that the other is about the gap."]}, "run_times": ["structure search with the learned potential PET-MAD and D3 (168 atoms): 317 s on 16 vCPUs (AMD EPYC).", "r²SCAN+rVV10 potentials and edges of a bulk crystal in our DFT code (12 atoms): 9 s on 16 vCPUs (AMD EPYC).", "HSE06 band edges of a bulk crystal in our DFT code (12 atoms): 14 s on 16 vCPUs (AMD EPYC).", "r²SCAN+rVV10 relaxation of a slab in our DFT code, 3 runs (72 to 168 atoms): 55 to 408 s each on 16 vCPUs (AMD EPYC).", "r²SCAN+rVV10 single point of a slab in our DFT code, 3 runs (72 to 168 atoms): 32 to 319 s each on 16 vCPUs (AMD EPYC, Intel Xeon)."]}